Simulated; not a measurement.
{"material": "P2₁/c XeF₄(10-2) on I4₁/a SrMoO₄(001)", "family": "junctions of semiconductors and insulators", "design": {"substrate": "SrMoO4", "film": "XeF4", "fit": 1}, "method": "One abrupt interface between two stoichiometric slabs in vacuum, at 0 K, with the film strained to the substrate. Indices are on the axes of each space group's standard setting. Each crystal was relaxed beforehand in r²SCAN+rVV10 in VASP. The learned potential PET-MAD ranked its faces and endings, and with D3 chose the arrangement, and but for magnetic metals and some other magnets set the film's thinning and inner displacements and each slab's far face, which DFT holds as they are. r²SCAN+rVV10 in our DFT code (PAW, 480 eV, dipole correction) relaxed up to 6 Å on each side of the interface, and the same atoms of each slab alone, for up to three pairs of endings. The values are those of the pair with the highest work of separation less the cost of its two cuts, which is the potential's less what the bare slabs gain in DFT. Band edges are those of the unstrained bulk crystals in HSE06, plus any spin–orbit shift from r²SCAN in VASP, lined up by the atoms' potentials in each slab's middle, and followed to the interface along any field there.", "check_against_measurements": {"summary": "The valence offsets were compared with published measurements on 103 pairs, whatever face was measured, and the conduction offsets on 40, many of them derived from measured gaps. They were 0.91 and 0.93 eV off (root mean square). Half of the valence offsets were within 0.38 eV, but 19 missed by over 1 eV, and the worst by 3.9 eV. Sorted afterwards, those with a face that is said to be made neutral by a partly filled plane, or with a warning of a field, did no better than predicting no change, and those with a gap of over 6 eV were about 1.2 eV off. The work and the dipole are unchecked. About a fifth of the library was added after this comparison: most of its magnets, ordered alloys and semimetals, every crystal of over 24 atoms, and those with Pr, Nd or a noble gas.", "properties": {"valence offset": {"bar": "missed, with a mean error in a change of 0.92 eV, against a bar of 0.35 and 1.76 for predicting no change", "least_change_taken_as_resolved": "0.95 eV"}, "conduction offset": {"bar": "missed, with a mean error in a change of 0.70 eV, against a bar of 0.35 and 1.42 for predicting no change", "least_change_taken_as_resolved": "0.95 eV"}}}, "known_limit": "Our DFT code often warns that a k-mesh, which is shifted off Γ, lacks the crystal's symmetry. For 107 bulk crystals with that warning, the HSE06 gaps were within 0.1 eV of VASP's. Its effect on the slabs is untested.", "warnings": ["Nothing tests how far the two crystals would react in time, or whether this interface could be grown. Other faces, endings or oxygen contents can give very different values."], "caution": "Some of these results are doubtful; see the notes after them.", "substrate": {"formula": "SrMoO4", "space_group": "I4_1/a", "lattice_lengths_A": [5.392, 5.392, 11.893], "face": "(001)", "cells_in_the_ending": 1, "outer_planes_before_relaxing": "O₂, SrMo at 1.0 Å, O₂ at 2.0 Å, O₂ at 3.0 Å", "on_the_relaxed_bare_face": "each element's outermost atom lies at a depth of 0.0 Å for O, 1.0 Å for Sr and 1.0 Å for Mo", "hse06_gap_eV": 5.18, "r2scan_rvv10_gap_without_spin_orbit_coupling_eV": 4.1, "spin_orbit_coupling_included": true, "bare_ionisation_energy_eV": 8.21, "bare_electron_affinity_eV": 3.02}, "film": {"formula": "XeF4", "space_group": "P2_1/c", "lattice_lengths_A": [4.811, 5.646, 6.76], "face": "(10-2)", "cells_in_the_ending": 1, "outer_planes_before_relaxing": "F₂, F₂ at 1.4 Å, Xe₂ at 1.9 Å, F₂ at 2.3 Å", "on_the_relaxed_bare_face": "each element's outermost atom lies at a depth of 0.0 Å for F and 1.9 Å for Xe", "note": "The lattice lengths are the unstrained crystal's, and the bare levels the strained film's.", "hse06_gap_eV": 4.65, "r2scan_rvv10_gap_without_spin_orbit_coupling_eV": 3.49, "spin_orbit_coupling_included": true, "bare_ionisation_energy_eV": 9.9, "bare_electron_affinity_eV": 5.25}, "fit": "2 cells of XeF₄(10-2) on 3 of SrMoO₄(001), with [010] along [100], in 87.2 Å² and 246 atoms; the film is strained by −1.2% and −4.5% in the plane and +3.2% along its normal", "values": {"valence_offset_eV": -0.83, "conduction_offset_eV": -1.37, "work_of_separation_J_per_m2": 0.47, "shortest_distance_across_A": 2.0, "interface_dipole_eV": 0.86, "alignment": "staggered (type II), with the lower conduction edge in XeF₄ and the higher valence edge in SrMoO₄"}, "standard_errors": {}, "definitions": {"valence_offset_eV": "The film's valence edge less the substrate's.", "conduction_offset_eV": "The film's conduction edge less the substrate's.", "work_of_separation_J_per_m2": "The energy to part the interface into two relaxed slabs, with the film still strained.", "shortest_distance_across_A": "The shortest distance between an atom of the substrate and one of the film.", "interface_dipole_eV": "How far joining raises the film's levels against the substrate's, from where a common vacuum level puts them."}, "search": ["the learned potential PET-MAD, with D3's dispersion, relaxed 32 placings, and has a work of separation of 0.53 J/m² for this one", "SrMoO₄ ends, before relaxing and in one cell of its face, in O₂, SrMo at 1.0 Å, O₂ at 2.0 Å, O₂ at 3.0 Å", "XeF₄ ends, before relaxing and in one cell of its face, in F₂, F₂ at 1.4 Å, Xe₂ at 1.9 Å, F₂ at 2.3 Å"], "other_endings": [], "bonding": "shortest distance across 2.00 Å (Xe–O, the film's atom first); contacts within 1.17 times their covalent radii and 0.7 Å of both atoms' shortest: Xe–O 2.3 per nm² at 2.00–2.24 Å, F–Mo 1.1 per nm² at 2.04 Å, F–Sr 5.7 per nm² at 2.50–2.62 Å", "structure": {"cell_A": [[5.392, 0.0, 0.0], [0.0, 16.175, 0.0], [0.0, 0.0, 56.0]], "symbols": "O O Sr Mo O O O O Sr Mo O O O O Sr Mo O O O O Sr Mo O O O O Sr Mo O O O O Sr Mo O O O O Sr Mo O O O O Sr Mo O O O O Sr Mo O O O O Sr Mo O O O O Sr Mo O O O O Sr Mo O O O O Sr Mo O O O O Sr Mo O O O O Sr Mo O O O O Sr Mo O O O O Sr Mo O O O O Sr Mo O O O O Sr Mo O O O O Sr Mo O O O O Sr Mo O O F F F F Xe Xe F F F F F F F F Xe Xe F F F F F F F F Xe Xe F F F F F F F F Xe Xe F F F F F F F F Xe Xe F F F F F F F F Xe Xe F F F F F F F F Xe Xe F F F F F F F F Xe Xe F F F F F F F F Xe Xe F F F F F F F F Xe Xe F F F F F F F F Xe Xe F F F F F F F F Xe Xe F F F F", "substrate_atoms": 126, "positions_from_the_learned_potential_A": [[0.83, 4.21, 6.92], [4.55, 1.18, 6.93], [2.69, 2.7, 7.89], [5.39, 5.39, 7.91], [4.1, 4.54, 8.83], [1.29, 0.85, 8.83], [1.27, 3.49, 9.85], [4.12, 1.9, 9.85], [2.69, 5.39, 10.82], [5.39, 2.7, 10.81], [4.63, 3.95, 11.8], [0.76, 1.44, 11.8], [3.46, 1.42, 12.82], [1.93, 3.97, 12.82], [5.39, 5.39, 13.8], [2.7, 2.7, 13.8], [1.42, 1.93, 14.78], [3.97, 3.46, 14.78], [3.97, 0.76, 15.79], [1.42, 4.63, 15.79], [5.39, 2.7, 16.77], [2.7, 5.39, 16.77], [1.93, 1.27, 17.75], [3.46, 4.12, 17.75], [0.76, 4.12, 18.77], [4.63, 1.27, 18.77], [2.7, 2.7, 19.75], [5.39, 5.39, 19.75], [4.12, 4.63, 20.73], [1.27, 0.76, 20.73], [1.24, 3.48, 21.76], [4.14, 1.94, 21.74], [2.65, 5.44, 22.79], [5.36, 2.72, 22.75], [4.54, 3.98, 23.71], [0.75, 1.47, 23.74], [3.42, 1.37, 24.65], [1.79, 3.99, 24.67], [5.35, 16.16, 25.78], [2.61, 2.67, 25.55], [1.44, 1.99, 26.63], [3.91, 3.45, 26.5], [0.83, 9.61, 6.92], [4.55, 6.58, 6.93], [2.69, 8.09, 7.89], [5.39, 10.79, 7.91], [4.1, 9.93, 8.83], [1.29, 6.24, 8.83], [1.27, 8.88, 9.85], [4.12, 7.3, 9.85], [2.69, 10.78, 10.82], [5.39, 8.09, 10.81], [4.63, 9.35, 11.8], [0.76, 6.83, 11.8], [3.46, 6.82, 12.82], [1.93, 9.36, 12.82], [5.39, 10.78, 13.8], [2.7, 8.09, 13.8], [1.42, 7.33, 14.78], [3.97, 8.85, 14.78], [3.97, 6.15, 15.79], [1.42, 10.02, 15.79], [5.39, 8.09, 16.77], [2.7, 10.78, 16.77], [1.93, 6.66, 17.75], [3.46, 9.51, 17.75], [0.76, 9.51, 18.77], [4.63, 6.66, 18.77], [2.7, 8.09, 19.75], [5.39, 10.78, 19.75], [4.12, 10.02, 20.73], [1.27, 6.15, 20.73], [1.3, 8.8, 21.72], [4.08, 7.36, 21.75], [2.74, 10.78, 22.74], [0.0, 8.1, 22.7], [4.72, 9.42, 23.64], [0.6, 6.79, 23.73], [3.19, 6.68, 25.0], [2.03, 9.17, 24.61], [5.32, 5.41, 25.78], [2.69, 8.15, 25.9], [1.68, 6.91, 27.12], [4.24, 8.69, 26.4], [0.83, 15.0, 6.92], [4.55, 11.97, 6.93], [2.69, 13.48, 7.89], [5.39, 0.0, 7.91], [4.1, 15.33, 8.83], [1.29, 11.63, 8.83], [1.27, 14.27, 9.85], [4.12, 12.69, 9.85], [2.69, 0.0, 10.82], [5.39, 13.48, 10.81], [4.63, 14.74, 11.8], [0.76, 12.22, 11.8], [3.46, 12.21, 12.82], [1.93, 14.75, 12.82], [5.39, 16.18, 13.8], [2.7, 13.48, 13.8], [1.42, 12.72, 14.78], [3.97, 14.24, 14.78], [3.97, 11.54, 15.79], [1.42, 15.41, 15.79], [5.39, 13.48, 16.77], [2.7, 16.18, 16.77], [1.93, 12.06, 17.75], [3.46, 14.9, 17.75], [0.76, 14.9, 18.77], [4.63, 12.06, 18.77], [2.7, 13.48, 19.75], [5.39, 16.18, 19.75], [4.12, 15.41, 20.73], [1.27, 11.54, 20.73], [1.24, 14.24, 21.7], [4.14, 12.72, 21.71], [2.66, 16.14, 22.73], [0.01, 13.47, 22.73], [4.64, 14.76, 23.68], [0.84, 12.19, 23.64], [3.63, 12.23, 24.59], [1.89, 14.77, 24.65], [0.18, 10.79, 25.69], [2.77, 13.49, 25.57], [1.59, 12.63, 26.5], [3.95, 14.27, 26.6], [4.32, 4.78, 49.08], [1.62, 0.69, 49.07], [1.34, 3.07, 47.67], [4.6, 7.14, 47.66], [4.32, 5.23, 47.18], [1.61, 1.17, 47.18], [1.88, 7.34, 46.76], [4.05, 3.31, 46.77], [4.33, 0.78, 45.46], [1.64, 4.81, 45.46], [4.32, 5.67, 45.24], [1.64, 1.62, 45.24], [1.16, 7.13, 43.95], [4.8, 3.09, 43.96], [4.31, 1.23, 43.52], [1.65, 5.27, 43.52], [2.14, 3.4, 43.08], [3.83, 7.45, 43.09], [4.4, 4.98, 41.88], [1.57, 0.93, 41.88], [4.25, 1.66, 41.58], [1.71, 5.7, 41.58], [0.85, 3.34, 40.51], [5.1, 7.39, 40.52], [4.33, 5.65, 40.02], [1.64, 1.6, 40.02], [2.4, 16.03, 39.52], [3.56, 3.9, 39.52], [4.4, 1.55, 38.45], [1.57, 5.58, 38.45], [4.25, 6.31, 38.15], [1.71, 2.26, 38.15], [0.85, 16.07, 37.08], [5.1, 3.95, 37.09], [4.33, 2.21, 36.59], [1.64, 6.25, 36.59], [2.4, 4.5, 36.09], [3.56, 0.46, 36.09], [4.4, 6.2, 35.02], [1.57, 2.15, 35.02], [4.25, 2.87, 34.72], [1.71, 6.91, 34.72], [1.18, 4.45, 33.47], [4.89, 0.43, 33.46], [4.35, 6.59, 33.07], [1.7, 2.58, 33.07], [2.21, 0.72, 32.65], [3.89, 4.71, 32.72], [4.43, 1.61, 30.16], [1.66, 6.23, 31.1], [4.35, 6.97, 31.11], [1.89, 3.0, 31.14], [1.58, 0.46, 29.82], [4.74, 4.03, 30.41], [4.46, 3.0, 28.81], [1.68, 6.72, 29.17], [1.95, 4.77, 28.73], [4.2, 1.21, 27.74], [4.72, 5.04, 28.18], [1.44, 15.29, 27.53], [4.32, 12.86, 49.08], [1.62, 8.78, 49.07], [1.34, 11.16, 47.67], [4.6, 15.22, 47.66], [4.32, 13.32, 47.18], [1.61, 9.25, 47.18], [1.88, 15.43, 46.76], [4.05, 11.4, 46.77], [4.33, 8.87, 45.46], [1.64, 12.9, 45.46], [4.32, 13.75, 45.24], [1.64, 9.7, 45.24], [1.16, 15.21, 43.95], [4.8, 11.17, 43.96], [4.31, 9.31, 43.52], [1.65, 13.35, 43.52], [2.14, 11.49, 43.08], [3.83, 15.54, 43.09], [4.4, 13.07, 41.88], [1.57, 9.02, 41.88], [4.25, 9.74, 41.58], [1.71, 13.79, 41.58], [0.85, 11.42, 40.51], [5.1, 15.48, 40.52], [4.33, 13.73, 40.02], [1.64, 9.69, 40.02], [2.4, 7.94, 39.52], [3.56, 11.99, 39.52], [4.4, 9.63, 38.45], [1.57, 13.67, 38.45], [4.25, 14.39, 38.15], [1.71, 10.35, 38.15], [0.85, 7.99, 37.08], [5.1, 12.04, 37.09], [4.33, 10.3, 36.59], [1.64, 14.34, 36.59], [2.4, 12.59, 36.09], [3.56, 8.55, 36.09], [4.4, 14.28, 35.02], [1.57, 10.23, 35.02], [4.25, 10.96, 34.72], [1.71, 15.0, 34.72], [1.09, 12.5, 33.5], [4.8, 8.49, 33.46], [4.36, 14.74, 33.09], [1.58, 10.63, 33.09], [2.07, 8.78, 32.61], [3.83, 12.88, 32.67], [4.26, 10.28, 31.44], [1.65, 14.3, 31.42], [4.35, 15.19, 31.14], [1.56, 11.06, 31.14], [1.36, 8.6, 29.7], [4.31, 12.67, 29.91], [4.18, 10.74, 29.54], [1.59, 14.69, 29.5], [1.6, 12.74, 29.2], [4.05, 8.8, 29.13], [4.11, 11.31, 27.58], [1.7, 9.45, 27.1]], "relaxed_positions_A": [[0.83, 4.21, 6.92], [4.55, 1.18, 6.93], [2.69, 2.7, 7.89], [5.39, 5.39, 7.91], [4.1, 4.54, 8.83], [1.29, 0.85, 8.83], [1.27, 3.49, 9.85], [4.12, 1.9, 9.85], [2.69, 5.39, 10.82], [5.39, 2.7, 10.81], [4.63, 3.95, 11.8], [0.76, 1.44, 11.8], [3.46, 1.42, 12.82], [1.93, 3.97, 12.82], [5.39, 5.39, 13.8], [2.7, 2.7, 13.8], [1.42, 1.93, 14.78], [3.97, 3.46, 14.78], [3.97, 0.76, 15.79], [1.42, 4.63, 15.79], [5.39, 2.7, 16.77], [2.7, 5.39, 16.77], [1.93, 1.27, 17.75], [3.46, 4.12, 17.75], [0.76, 4.12, 18.77], [4.63, 1.27, 18.77], [2.7, 2.7, 19.75], [5.39, 5.39, 19.75], [4.12, 4.63, 20.73], [1.27, 0.76, 20.73], [1.25, 3.48, 21.79], [4.14, 1.93, 21.76], [2.66, 5.44, 22.75], [5.36, 2.72, 22.76], [4.54, 3.97, 23.73], [0.75, 1.47, 23.76], [3.43, 1.37, 24.64], [1.82, 3.98, 24.7], [5.35, 16.14, 25.73], [2.63, 2.65, 25.56], [1.46, 1.97, 26.63], [3.96, 3.42, 26.54], [0.83, 9.61, 6.92], [4.55, 6.58, 6.93], [2.69, 8.09, 7.89], [5.39, 10.79, 7.91], [4.1, 9.93, 8.83], [1.29, 6.24, 8.83], [1.27, 8.88, 9.85], [4.12, 7.3, 9.85], [2.69, 10.78, 10.82], [5.39, 8.09, 10.81], [4.63, 9.35, 11.8], [0.76, 6.83, 11.8], [3.46, 6.82, 12.82], [1.93, 9.36, 12.82], [5.39, 10.78, 13.8], [2.7, 8.09, 13.8], [1.42, 7.33, 14.78], [3.97, 8.85, 14.78], [3.97, 6.15, 15.79], [1.42, 10.02, 15.79], [5.39, 8.09, 16.77], [2.7, 10.78, 16.77], [1.93, 6.66, 17.75], [3.46, 9.51, 17.75], [0.76, 9.51, 18.77], [4.63, 6.66, 18.77], [2.7, 8.09, 19.75], [5.39, 10.78, 19.75], [4.12, 10.02, 20.73], [1.27, 6.15, 20.73], [1.32, 8.8, 21.72], [4.08, 7.36, 21.76], [2.74, 10.78, 22.71], [0.01, 8.1, 22.69], [4.72, 9.41, 23.64], [0.62, 6.8, 23.73], [3.16, 6.67, 25.05], [2.03, 9.19, 24.63], [5.32, 5.43, 25.71], [2.7, 8.17, 25.9], [1.6, 6.96, 27.14], [4.25, 8.71, 26.4], [0.83, 15.0, 6.92], [4.55, 11.97, 6.93], [2.69, 13.48, 7.89], [5.39, 0.0, 7.91], [4.1, 15.33, 8.83], [1.29, 11.63, 8.83], [1.27, 14.27, 9.85], [4.12, 12.69, 9.85], [2.69, 0.0, 10.82], [5.39, 13.48, 10.81], [4.63, 14.74, 11.8], [0.76, 12.22, 11.8], [3.46, 12.21, 12.82], [1.93, 14.75, 12.82], [5.39, 16.18, 13.8], [2.7, 13.48, 13.8], [1.42, 12.72, 14.78], [3.97, 14.24, 14.78], [3.97, 11.54, 15.79], [1.42, 15.41, 15.79], [5.39, 13.48, 16.77], [2.7, 16.18, 16.77], [1.93, 12.06, 17.75], [3.46, 14.9, 17.75], [0.76, 14.9, 18.77], [4.63, 12.06, 18.77], [2.7, 13.48, 19.75], [5.39, 16.18, 19.75], [4.12, 15.41, 20.73], [1.27, 11.54, 20.73], [1.24, 14.24, 21.72], [4.14, 12.72, 21.73], [2.67, 16.14, 22.7], [0.01, 13.47, 22.73], [4.63, 14.74, 23.7], [0.86, 12.2, 23.65], [3.61, 12.19, 24.63], [1.91, 14.77, 24.66], [0.19, 10.8, 25.65], [2.77, 13.48, 25.57], [1.57, 12.66, 26.53], [3.94, 14.25, 26.62], [4.32, 4.69, 49.03], [1.62, 0.61, 49.03], [1.35, 2.98, 47.63], [4.6, 7.05, 47.62], [4.32, 5.14, 47.13], [1.62, 1.08, 47.13], [1.89, 7.25, 46.71], [4.06, 3.23, 46.73], [4.34, 0.69, 45.42], [1.64, 4.72, 45.42], [4.33, 5.58, 45.19], [1.64, 1.53, 45.2], [1.16, 7.04, 43.91], [4.81, 3.0, 43.91], [4.31, 1.14, 43.48], [1.65, 5.18, 43.48], [2.14, 3.32, 43.04], [3.83, 7.36, 43.05], [4.41, 4.9, 41.84], [1.57, 0.85, 41.84], [4.26, 1.57, 41.54], [1.72, 5.61, 41.54], [0.86, 3.25, 40.47], [5.11, 7.3, 40.47], [4.34, 5.56, 39.98], [1.64, 1.51, 39.98], [2.4, 15.94, 39.47], [3.57, 3.81, 39.48], [4.41, 1.46, 38.41], [1.57, 5.5, 38.41], [4.26, 6.22, 38.11], [1.72, 2.17, 38.11], [0.86, 15.99, 37.04], [5.11, 3.86, 37.04], [4.34, 2.12, 36.54], [1.64, 6.16, 36.55], [2.4, 4.41, 36.04], [3.57, 0.38, 36.05], [4.41, 6.11, 34.98], [1.57, 2.06, 34.98], [4.26, 2.78, 34.68], [1.72, 6.82, 34.68], [1.08, 4.38, 33.49], [4.98, 0.33, 33.53], [4.36, 6.57, 33.06], [1.69, 2.57, 33.06], [2.29, 0.74, 32.66], [3.82, 4.74, 32.67], [4.57, 1.73, 30.11], [1.67, 6.18, 31.06], [4.35, 7.07, 31.16], [1.86, 3.0, 31.17], [1.72, 0.45, 29.93], [4.76, 4.13, 30.3], [4.44, 3.08, 28.7], [1.64, 6.69, 29.12], [1.88, 4.75, 28.69], [4.22, 1.23, 27.72], [4.64, 5.14, 28.1], [1.46, 15.33, 27.58], [4.32, 12.78, 49.03], [1.62, 8.69, 49.03], [1.35, 11.07, 47.63], [4.6, 15.14, 47.62], [4.32, 13.23, 47.13], [1.62, 9.17, 47.13], [1.89, 15.34, 46.71], [4.06, 11.31, 46.73], [4.34, 8.78, 45.42], [1.64, 12.81, 45.42], [4.33, 13.67, 45.19], [1.64, 9.62, 45.2], [1.16, 15.13, 43.91], [4.81, 11.09, 43.91], [4.31, 9.23, 43.48], [1.65, 13.27, 43.48], [2.14, 11.4, 43.04], [3.83, 15.45, 43.05], [4.41, 12.98, 41.84], [1.57, 8.93, 41.84], [4.26, 9.66, 41.54], [1.72, 13.7, 41.54], [0.86, 11.34, 40.47], [5.11, 15.39, 40.47], [4.34, 13.65, 39.98], [1.64, 9.6, 39.98], [2.4, 7.85, 39.47], [3.57, 11.9, 39.48], [4.41, 9.54, 38.41], [1.57, 13.58, 38.41], [4.26, 14.31, 38.11], [1.72, 10.26, 38.11], [0.86, 7.9, 37.04], [5.11, 11.95, 37.04], [4.34, 10.21, 36.54], [1.64, 14.25, 36.55], [2.4, 12.5, 36.04], [3.57, 8.46, 36.05], [4.41, 14.19, 34.98], [1.57, 10.15, 34.98], [4.26, 10.87, 34.68], [1.72, 14.91, 34.68], [1.04, 12.44, 33.53], [4.88, 8.42, 33.52], [4.37, 14.7, 33.09], [1.57, 10.61, 33.08], [2.11, 8.79, 32.6], [3.77, 12.88, 32.67], [4.24, 10.27, 31.42], [1.7, 14.34, 31.39], [4.36, 15.19, 31.17], [1.54, 11.11, 31.17], [1.37, 8.56, 29.71], [4.27, 12.62, 30.01], [4.16, 10.73, 29.53], [1.62, 14.74, 29.49], [1.57, 12.8, 29.17], [4.08, 8.83, 29.09], [4.12, 11.32, 27.62], [1.73, 9.48, 27.13]], "largest_force_eV_per_A": 0.142}, "notes_on_the_results": {"warnings": ["The joined cell has rearranged, moving an atom of F in XeF₄ by 1.7 Å, and another search could end elsewhere.", "The crystals have begun to react or mix, and the values include that. These atoms have lost at least half of their shortest bonds to their own crystal, and are bonded to the other: 1 F of XeF₄ (from Xe to Mo)."]}, "run_times": ["structure search with the learned potential PET-MAD and D3 (246 atoms): 1,232 s on 16 vCPUs (AMD EPYC).", "r²SCAN+rVV10 potentials and edges of a bulk crystal in our DFT code, 2 runs (10 to 12 atoms): 10 to 11 s each on 16 vCPUs (AMD EPYC, Intel Xeon).", "HSE06 band edges of a bulk crystal in our DFT code, 2 runs (10 to 12 atoms): 10 to 11 s each on 16 vCPUs (AMD EPYC).", "r²SCAN+rVV10 relaxation of a slab in our DFT code, 3 runs (120 to 246 atoms): 100 to 2,145 s each on 16 vCPUs (AMD EPYC).", "r²SCAN+rVV10 single point of a slab in our DFT code, 3 runs (120 to 246 atoms): 58 to 363 s each on 16 vCPUs (AMD EPYC)."]}